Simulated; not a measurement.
{"property": "nucleation of a metal on a surface: a small cluster, flat against heaped", "metal": "Ir", "atoms": 3, "substrate": "monolayer MoS₂", "series": ["Ir clusters on monolayer MoS₂, by the number of atoms", "Clusters of 3 atoms on monolayer MoS₂, by the metal", "Clusters of 3 Ir atoms, by the substrate"], "slab": "It's one free-standing layer. Its cell has 48 atoms.", "method": "Plane-wave PAW DFT, with a dipole correction, a 2×2 k-mesh and 0.03 eV of Gaussian smearing, from which the energies are extrapolated to none. r²SCAN+rVV10 (cutoff 570 eV) chose the structures. PBEsol (420 eV) and rev-vdW-DF2 (420 eV) relaxed those again wherever they give a value, with no wider search. Each of these has its own lattice constant. In the DFT code each final energy had a search for lower electronic states with collinear spins, which doesn't try every magnetic order. There is no spin–orbit, zero-point or thermal term, and no vibrations were calculated. The free atom is in each method's lowest state, which needn't be the real atom's.", "search": "The learned potentials PET-MAD-S v1.6.0 and PET-OMat-S v1.0.0 (with D3) and a third one relaxed 370 random, grown and altered starts, and any that split or came within 4.3 Å of its periodic image was dropped. r²SCAN+rVV10 at 450 eV on a 1×1 k-mesh shifted off Γ began to relax 19 of their low structures, and went on with 4, of which 4 had the full settings. A potential also chose some of the relaxations' steps, but every structure here ends on DFT's own forces (at most 0.06 eV/Å, or 0.08 in the other relaxed methods).", "definitions": "A cluster is heaped if an atom sits on top of others, or stands over 1.2 Å above one and clearly further from the slab, so an upright one counts. Any other is called flat, and can be tilted, puckered or even three-dimensional. Either may be a saddle. One under which a bond of the slab has parted counts apart, as reacted. Reactions, alloying and defects weren't searched for. But for their difference, the energies are of the lower of flat and heaped, and a positive binding is a gain.", "known_errors": "This method missed our own marks against measurements. In r²SCAN+rVV10, dimers' binding on metals had a median error of 47% (0.09 eV; always guessing the measured median gives 34%), too strong in 6 of 14, with the right sign in 10 of 11 changes over 0.1 eV. Lone atoms' binding, nearly all on metals, had a median error of 26% (0.53 eV; always guessing the measured median gives 15%), too strong in 21 of 26, with the right sign in 48 of 62 changes over 0.1 eV. Whether the flat cluster of six is the lower gave the observed wetting in 50 of 59 pairs, and wrongly said 'wets' in 9 and 'does not wet' in 0, while guessing that metals alone are wetted gets 50. No nitride, silica or passivated face was among these. A search of twice the effort from another seed, on 25 random pairs of this sort, ended over 0.1 eV lower for 8 of 129 structures and as much higher for 1 (by at most 1.2 eV, or 11% of that one's binding against free atoms). It found 6 forms that the first hadn't, and missed 3. With a denser mesh (and a metal one layer thicker) or a wider sheet, the binding per atom of 12 clusters of four against free atoms moved by at most 0.09 eV (2%). Heaped less flat moved by at most 0.11 eV (10% of its mean size), but for one case whose new search missed the lowest heap, by 2.0 eV.", "doubts": ["Some of these results are doubtful; see the notes after them."], "energies_eV": {"heaped less flat, for the whole cluster (positive if flat is lower)": {"r²SCAN+rVV10": -0.25, "PBEsol": 0.11, "rev-vdW-DF2": -0.22}, "binding per atom, against lone adatoms": {"r²SCAN+rVV10": 1.0, "PBEsol": 0.98, "rev-vdW-DF2": 0.99}, "binding of the last atom, against a lone adatom": {"r²SCAN+rVV10": 1.79, "PBEsol": 1.58, "rev-vdW-DF2": 1.7}, "energy per atom over the bulk metal": {"r²SCAN+rVV10": 3.39, "PBEsol": 3.31, "rev-vdW-DF2": 3.27}, "binding per atom, against free atoms": {"r²SCAN+rVV10": 4.19, "PBEsol": 5.06, "rev-vdW-DF2": 4.44}}, "agreement_on_the_sign": {"heaped less flat, for the whole cluster (positive if flat is lower)": "the methods disagree", "binding per atom, against lone adatoms": "all 3 methods agree"}, "reacted_over_the_lowest_intact_in_r²SCAN+rVV10_eV": -1.06, "structures_in_r²SCAN+rVV10": {"surface_cell_ang": [[12.69, 0.0], [6.34, 10.99]], "flat": {"shape": "planar", "raised_atoms": 0, "distances_between_neighbours_ang": [2.68, 2.69, 2.74], "each_atom's_nearest_in_the_slab_ang": ["S 2.16, S 2.31, S 2.32", "S 2.16, S 2.31, S 2.31", "S 2.20, S 2.36, S 2.36"], "heights_over_the_clean_slab's_highest_atom_but_H_ang": [1.19, 1.18, 1.27], "largest_move_of_a_slab_atom_but_H_ang": 0.3, "bader_charge_e": 0.26, "atoms'_Hirshfeld_moments_muB": [0.0, 0.0, 0.6], "moment_of_the_cell_muB": 1.0, "highest_filled_and_lowest_empty_level_on_the_mesh_from_the_vacuum_eV": [-5.22, -4.93], "binding_within_the_cluster_lifted_off_and_frozen_eV": 6.57, "binding_of_that_frozen_cluster_to_the_slab_eV": 5.75, "distance_to_its_periodic_image_ang": 9.9, "atoms_from_its_middle_ang": ["Ir 1.37 -0.77 -0.03", "Ir -1.37 -0.77 -0.03", "Ir 0.00 1.54 0.06"], "nearest_slab_atoms_ang": ["S 0.00 -0.01 -1.51", "S -3.25 0.02 -1.13", "S 3.24 0.02 -1.13", "S -1.61 -2.80 -1.13", "S 1.61 -2.79 -1.13", "S 1.60 2.77 -1.18", "S -1.60 2.77 -1.17", "Mo -1.66 -0.94 -2.83", "Mo 1.66 -0.94 -2.83", "Mo 0.00 1.91 -2.84"]}, "heaped": {"shape": "planar", "raised_atoms": 1, "distances_between_neighbours_ang": [2.43, 2.43, 2.71], "each_atom's_nearest_in_the_slab_ang": ["S 2.19, S 2.31, S 2.36", "S 3.56", "S 2.19, S 2.31, S 2.36"], "heights_over_the_clean_slab's_highest_atom_but_H_ang": [1.27, 3.28, 1.27], "largest_move_of_a_slab_atom_but_H_ang": 0.18, "bader_charge_e": 0.27, "atoms'_Hirshfeld_moments_muB": [0.4, 1.5, 0.4], "moment_of_the_cell_muB": 3.0, "highest_filled_and_lowest_empty_level_on_the_mesh_from_the_vacuum_eV": [-4.86, -4.4], "binding_within_the_cluster_lifted_off_and_frozen_eV": 7.56, "binding_of_that_frozen_cluster_to_the_slab_eV": 5.01, "distance_to_its_periodic_image_ang": 10.0, "atoms_from_its_middle_ang": ["Ir 1.36 0.00 -0.67", "Ir 0.00 -0.01 1.34", "Ir -1.35 0.00 -0.67"], "nearest_slab_atoms_ang": ["S 0.00 1.01 -2.07", "S -1.61 -1.95 -1.89", "S 1.61 -1.94 -1.89", "S -3.20 0.91 -1.83", "S 3.20 0.91 -1.83", "Mo -1.60 -0.04 -3.51", "Mo 1.61 -0.04 -3.51"]}, "reacted": {"shape": "planar", "distances_between_neighbours_ang": [2.56, 2.68, 2.7], "each_atom's_nearest_in_the_slab_ang": ["S 2.25, S 2.28, S 2.29", "S 2.24, S 2.25, S 2.27", "S 2.25, S 2.29, S 2.30"], "heights_over_the_clean_slab's_highest_atom_but_H_ang": [0.59, 0.31, 0.59], "slab_bonds_parted": {"Mo–S": 5}, "largest_move_of_a_slab_atom_but_H_ang": 1.88, "bader_charge_e": 0.06, "atoms'_Hirshfeld_moments_muB": [0.0, 0.2, 0.0], "moment_of_the_cell_muB": 1.0, "highest_filled_and_lowest_empty_level_on_the_mesh_from_the_vacuum_eV": [-5.23, -4.93], "distance_to_its_periodic_image_ang": 10.0, "atoms_from_its_middle_ang": ["Ir -1.28 -0.79 0.10", "Ir 0.00 1.57 -0.19", "Ir 1.28 -0.78 0.09"], "nearest_slab_atoms_ang": ["S -2.22 1.29 -0.01", "S 2.23 1.30 -0.01", "S 0.01 -2.15 1.33", "S 0.01 3.83 -0.36", "S -3.23 -1.83 -0.51", "S 3.24 -1.82 -0.50", "Mo 0.00 -0.28 -2.12", "Mo -1.75 2.89 -1.93", "Mo 1.75 2.89 -1.93", "Mo 1.57 -2.61 -2.22", "Mo -1.57 -2.62 -2.22", "Mo 3.24 0.01 -2.06", "Mo -3.24 0.00 -2.07"]}}, "lone_adatom": {"binding_against_the_free_atom_eV": {"r²SCAN+rVV10": 3.19, "PBEsol": 4.08, "rev-vdW-DF2": 3.45}, "in_r²SCAN+rVV10": {"each_atom's_nearest_in_the_slab_ang": ["S 2.21, S 2.23, S 2.23"], "heights_over_the_clean_slab's_highest_atom_but_H_ang": [1.14], "largest_move_of_a_slab_atom_but_H_ang": 0.18, "bader_charge_e": 0.2, "atoms'_Hirshfeld_moments_muB": [0.6], "moment_of_the_cell_muB": 1.0, "highest_filled_and_lowest_empty_level_on_the_mesh_from_the_vacuum_eV": [-5.35, -5.04]}}, "free_atom's_unpaired_electrons": {"r²SCAN+rVV10": 3.0, "PBEsol": 3.0, "rev-vdW-DF2": 3.0, "HSE06+D3(BJ)": 3.0}, "bulk_metal_cohesive_energy_eV": {"r²SCAN+rVV10": 7.58, "PBEsol": 8.38, "rev-vdW-DF2": 7.71}, "clean_slab_in_r²SCAN+rVV10": {"band_edges_from_the_vacuum_on_a_3x3_mesh_through_Gamma_eV": [-6.16, -4.39]}, "other_runs": "Those of the lone adatom, the clean slab and the other references are in this pair's record of two atoms, and each smaller cluster's in its own.", "notes_on_the_results": {"doubts": ["With 2 and 3 Ir a reacted structure lies lower in r²SCAN+rVV10, so the intact ones that the energies use are only metastable."]}, "run_times": ["relaxations with a learned potential, and not DFT, 4 runs (51 atoms): 1 to 10 s each on one shared H100.", "search for a cluster's structures on the learned potential PET-MAD-S v1.6.0 (51 atoms): 196 s on 8 vCPUs (AMD EPYC).", "search for a cluster's structures on the learned potential PET-OMat-S v1.0.0 (51 atoms): 222 s on 8 vCPUs (AMD EPYC).", "r²SCAN+rVV10 points of a first look at a cluster, in the DFT code, 11 runs (51 atoms): 101 to 354 s each on 8 vCPUs (AMD EPYC, Intel Xeon).", "r²SCAN+rVV10 points of a first look at a cluster (first steps chosen on PET-MAD-S v1.6.0, corrected to them), in the DFT code, 2 runs (51 atoms): 244 to 367 s each on 8 vCPUs (AMD EPYC, Intel Xeon).", "r²SCAN+rVV10 points of a first look at a cluster (first steps chosen on PET-OMat-S v1.0.0, corrected to them), in the DFT code, 6 runs (51 atoms): 91 to 469 s each on 8 vCPUs (AMD EPYC, Intel Xeon).", "r²SCAN+rVV10 points that relax a cluster (first steps chosen on PET-MAD-S v1.6.0, corrected to them), in the DFT code, 2 runs (51 atoms): 67 to 418 s each on 8 vCPUs (AMD EPYC, Intel Xeon).", "r²SCAN+rVV10 points that relax a cluster (first steps chosen on PET-OMat-S v1.0.0, corrected to them), in the DFT code, 2 runs (51 atoms): 77 to 109 s each on 8 vCPUs (AMD EPYC).", "r²SCAN+rVV10 points that relax a cluster, with the search for lower states (first steps chosen on PET-MAD-S v1.6.0, corrected to them), in the DFT code, 2 runs (51 atoms): 266 to 707 s each on 16 vCPUs (AMD EPYC, Intel Xeon).", "r²SCAN+rVV10 points that relax a cluster, with the search for lower states (first steps chosen on PET-OMat-S v1.0.0, corrected to them), in the DFT code, 2 runs (51 atoms): 309 to 347 s each on 16 vCPUs (AMD EPYC, Intel Xeon).", "PBEsol points that relax a cluster, with the search for lower states (first steps chosen on PET-MAD-S v1.6.0, corrected to them), in the DFT code, 2 runs (51 atoms): 81 to 120 s each on 16 vCPUs (AMD EPYC, Intel Xeon).", "rev-vdW-DF2 points that relax a cluster, with the search for lower states (first steps chosen on PET-MAD-S v1.6.0, corrected to them), in the DFT code, 2 runs (51 atoms): 103 to 158 s each on 16 vCPUs (AMD EPYC, Intel Xeon).", "r²SCAN+rVV10 single points of a cluster lifted off its slab, with the search for lower states, in the DFT code, 2 runs (3 atoms): 471 to 595 s each on 8 vCPUs (AMD EPYC, Intel Xeon)."]}